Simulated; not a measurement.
{"material": "P-3m1 SiTe₂(10-10) on P2/c YTaO₄(010)", "family": "metals on semiconductors and insulators", "design": {"substrate": "YTaO4", "film": "SiTe2", "fit": 1}, "method": "One abrupt interface between two stoichiometric slabs in vacuum, at 0 K, with the film strained to the substrate. Indices are on the axes of each space group's standard setting. Each crystal was relaxed beforehand in r²SCAN+rVV10 in VASP. The learned potential PET-MAD ranked its faces and endings, and with D3 chose the arrangement, and but for magnetic metals and some other magnets set the film's thinning and inner displacements and each slab's far face, which DFT holds as they are. r²SCAN+rVV10 in our DFT code (PAW, 480 eV, dipole correction) relaxed up to 6 Å on each side of the interface, and the same atoms of each slab alone, for up to three pairs of endings. The values are those of the pair with the highest work of separation less the cost of its two cuts, which is the potential's less what the bare slabs gain in DFT. Band edges are those of the unstrained bulk crystals in HSE06, plus any spin–orbit shift from r²SCAN in VASP, lined up by the atoms' potentials in each slab's middle, and followed to the interface along any field there.", "check_against_measurements": {"summary": "The barriers were compared with published measurements on 249 pairs, whatever face was measured and with a pair's two barriers related by its measured gap, and were 0.45 eV off for electrons and 0.53 for holes (root mean square), with the largest misses on wide gaps. Their differences between two substrates under one metal beat predicting none, though for electrons only narrowly without the gaps of over 5 eV, but those between two metals on one substrate didn't: they were 0.44 eV off against 0.38, though 70% of those measured at 0.2 eV or more had the right sign. The works were compared with those of 62 pairs, mostly from liquid drops on ceramics or glass and then raised by 28% (the median by which the solid metals' calculated surface energies exceed their liquids' measured surface tensions), and were 0.76 J/m² too high on average, most of all on nitrides, SiC and diamond, and their differences were worse than predicting none (1.04 against 0.54 J/m²). The dipole is unchecked. Where two metals' barriers were calculated to differ by 0.65 eV or more, the measured difference was typically a third of that, so a ranking of metals is the calculation's, and may not hold in real contacts. The 25 electron barriers that were calculated at 0.6 eV or less, with 1.5 eV or more for holes, were 0.5 eV too low on average. About a fifth of the library was added after this comparison: most of its magnets, ordered alloys and semimetals, every crystal of over 24 atoms, and those with Pr, Nd or a noble gas. Eleven electron barriers with those metals, seven of them Cr's, were then 0.77 eV off, or 0.43 without Cr on BN, which was 2.2 eV too low. Three more were stopped unfinished.", "properties": {"electron barrier": {"bar": "missed, with an error in a change of substrate of 0.63 eV, against a bar of 0.40 and 1.31 for predicting no change", "least_change_taken_as_resolved": "0.65 eV"}, "hole barrier": {"bar": "missed, with an error in a change of substrate of 0.80 eV, against a bar of 0.40 and 1.71 for predicting no change", "least_change_taken_as_resolved": "0.8 eV"}}, "failed": {"a barrier's change between two metals on one substrate": "an error of 0.44 eV, against a bar of 0.40 and 0.38 for predicting no change", "work of separation": "an error in a change of 1.04 J/m², against a bar of 0.45 and 0.54 for predicting no change"}}, "known_limit": "Against measurements of liquid metals on crystals with a gap, this method's works of separation did worse than predicting no change. They are those of ideal, clean faces, and can be many times the measured ones, above all on diamond, SiC and nitrides.", "warnings": ["Nothing tests how far the two crystals would react in time, or whether this interface could be grown. Other faces, endings or oxygen contents can give very different values."], "caution": "Some of these results are doubtful; see the notes after them.", "substrate": {"formula": "YTaO4", "space_group": "P2/c", "lattice_lengths_A": [5.108, 5.432, 5.293], "face": "(010)", "cells_in_the_ending": 1, "outer_planes_before_relaxing": "O₂, Y at 0.8 Å, Ta at 1.2 Å, O₂ at 1.9 Å", "on_the_relaxed_bare_face": "each element's outermost atom lies at a depth of 0.0 Å for O, 0.9 Å for Y and 1.1 Å for Ta", "hse06_gap_eV": 5.63, "r2scan_rvv10_gap_without_spin_orbit_coupling_eV": 4.56, "spin_orbit_coupling_included": true, "bare_ionisation_energy_eV": 8.67, "bare_electron_affinity_eV": 3.03}, "film": {"formula": "SiTe2", "space_group": "P-3m1", "lattice_lengths_A": [3.786, 3.786, 6.783], "face": "(10-10)", "cells_in_the_ending": 1, "outer_planes_before_relaxing": "Te, Si at 1.1 Å, Te at 2.2 Å", "on_the_relaxed_bare_face": "each element's outermost atom lies at a depth of 0.0 Å for Te and 1.5 Å for Si", "note": "The lattice lengths are the unstrained crystal's, and the bare levels the strained film's.", "bare_work_function_eV": 4.33}, "fit": "2 cells of SiTe₂(10-10) on 2 of YTaO₄(010), with [0001] along [101], in 53.7 Å² and 120 atoms; the film is strained by +4.1% and +0.5% in the plane and −1.5% along its normal", "values": {"electron_barrier_eV": 1.6, "hole_barrier_eV": 4.03, "work_of_separation_J_per_m2": 0.28, "shortest_distance_across_A": 3.03, "interface_dipole_eV": -0.31}, "standard_errors": {}, "definitions": {"electron_barrier_eV": "The substrate's conduction edge less the Fermi level.", "hole_barrier_eV": "The Fermi level less the substrate's valence edge.", "work_of_separation_J_per_m2": "The energy to part the interface into two relaxed slabs, with the film still strained.", "shortest_distance_across_A": "The shortest distance between an atom of the substrate and one of the film.", "interface_dipole_eV": "How far joining raises the film's levels against the substrate's, from where a common vacuum level puts them."}, "search": ["the learned potential PET-MAD, with D3's dispersion, relaxed 32 placings, and has a work of separation of 0.30 J/m² for this one", "YTaO₄ ends, before relaxing and in one cell of its face, in O₂, Y at 0.8 Å, Ta at 1.2 Å, O₂ at 1.9 Å", "SiTe₂ ends, before relaxing and in one cell of its face, in Te, Si at 1.1 Å, Te at 2.2 Å"], "other_endings": [], "bonding": "shortest distance across 3.03 Å (Te–O, the film's atom first); contacts within 1.17 times their covalent radii and 0.7 Å of both atoms' shortest: Te–Y 3.7 per nm² at 3.67–3.69 Å", "structure": {"cell_A": [[-4.507, 5.258, 0.0], [-5.71, -5.258, 0.0], [0.0, 0.0, 50.4]], "symbols": "O O Y Ta O O O O Ta Y O O O O Y Ta O O O O Ta Y O O O O Y Ta O O O O Ta Y O O O O Y Ta O O O O Ta Y O O O O Y Ta O O O O Ta Y O O O O Y Ta O O O O Ta Y O O O O Y Ta O O O O Ta Y O O O O Y Ta O O O O Ta Y O O Te Si Te Te Si Te Te Si Te Te Si Te Te Si Te Te Si Te Te Si Te Te Si Te", "substrate_atoms": 96, "positions_from_the_learned_potential_A": [[-3.38, 2.41, 7.14], [-1.43, 0.23, 7.14], [-5.26, -1.31, 8.1], [-2.41, 1.32, 8.26], [-3.77, 0.08, 9.0], [-6.75, -2.71, 9.0], [-6.49, -0.06, 9.81], [-3.43, 2.69, 9.81], [-7.81, -1.31, 10.5], [-5.56, -3.94, 10.85], [-6.64, -2.13, 11.69], [-8.99, -0.5, 11.69], [-3.59, 2.11, 12.59], [-1.22, 0.52, 12.59], [-5.26, -1.31, 13.42], [-2.4, 1.31, 13.81], [-3.74, 0.04, 14.53], [-6.78, -2.67, 14.53], [-6.48, -0.04, 15.2], [-3.43, 2.67, 15.2], [-7.81, -1.31, 15.92], [-5.56, -3.94, 16.31], [-6.63, -2.11, 17.14], [-8.99, -0.52, 17.14], [-3.59, 2.11, 18.02], [-1.22, 0.52, 18.02], [-5.26, -1.31, 18.85], [-2.4, 1.31, 19.24], [-3.74, 0.04, 19.96], [-6.78, -2.67, 19.96], [-6.48, -0.04, 20.63], [-3.43, 2.67, 20.63], [-7.81, -1.31, 21.35], [-5.56, -3.94, 21.74], [-6.63, -2.11, 22.57], [-8.99, -0.52, 22.57], [-3.58, 2.13, 23.47], [-1.24, 0.5, 23.48], [-5.25, -1.31, 24.3], [-2.41, 1.32, 24.66], [-3.73, 0.06, 25.37], [-6.8, -2.68, 25.35], [-6.45, -0.07, 26.17], [-3.48, 2.71, 26.16], [-7.83, -1.3, 26.88], [-5.56, -3.95, 27.03], [-6.83, -2.4, 27.99], [-8.8, -0.23, 28.02], [-3.98, -2.85, 7.14], [-6.53, 0.23, 7.14], [-4.66, 3.95, 8.1], [-7.51, 1.32, 8.26], [-8.88, 0.08, 9.0], [-6.15, 2.55, 9.0], [-1.38, -0.06, 9.81], [-4.03, -2.57, 9.81], [-2.71, -1.31, 10.5], [-4.96, 1.32, 10.85], [-6.04, 3.13, 11.69], [-3.88, -0.5, 11.69], [-4.19, -3.15, 12.59], [-6.33, 0.52, 12.59], [-4.66, 3.94, 13.42], [-7.51, 1.31, 13.81], [-8.84, 0.04, 14.53], [-6.18, 2.59, 14.53], [-1.37, -0.04, 15.2], [-4.04, -2.59, 15.2], [-2.7, -1.31, 15.92], [-4.96, 1.31, 16.31], [-6.03, 3.15, 17.14], [-3.89, -0.52, 17.14], [-4.19, -3.15, 18.02], [-6.33, 0.52, 18.02], [-4.66, 3.94, 18.85], [-7.51, 1.31, 19.24], [-8.84, 0.04, 19.96], [-6.18, 2.59, 19.96], [-1.37, -0.04, 20.63], [-4.04, -2.59, 20.63], [-2.7, -1.31, 21.35], [-4.96, 1.31, 21.74], [-6.03, 3.15, 22.57], [-3.89, -0.52, 22.57], [-4.17, -3.13, 23.48], [-6.33, 0.5, 23.48], [-4.66, 3.94, 24.29], [-7.5, 1.32, 24.66], [-8.82, 0.04, 25.36], [-6.19, 2.58, 25.37], [-1.33, -0.08, 26.16], [-4.07, -2.56, 26.16], [-2.69, -1.32, 26.88], [-4.96, 1.33, 27.13], [-6.26, 2.88, 28.04], [-3.65, -0.24, 28.02], [-8.57, -0.53, 43.26], [-3.91, 3.0, 41.71], [-2.23, 1.27, 40.91], [-4.73, 3.85, 39.42], [-5.94, -0.5, 38.71], [-6.82, -2.42, 37.22], [-7.6, 1.26, 36.12], [-8.67, -0.44, 34.52], [-7.02, -2.15, 33.7], [-9.51, 0.41, 32.29], [-4.92, 1.23, 31.58], [-5.82, -0.6, 30.1], [-5.72, 2.1, 43.26], [-6.77, 0.37, 41.71], [-5.08, -1.36, 40.91], [-7.58, 1.22, 39.42], [-3.09, 2.13, 38.71], [-3.97, 0.21, 37.22], [-4.74, 3.89, 36.12], [-5.78, 2.15, 34.56], [-4.11, 0.42, 33.82], [-6.6, 2.98, 32.33], [-7.85, -1.32, 31.47], [-3.01, 1.97, 30.1]], "relaxed_positions_A": [[-3.38, 2.41, 7.14], [-1.43, 0.23, 7.14], [-5.26, -1.31, 8.1], [-2.41, 1.32, 8.26], [-3.77, 0.08, 9.0], [-6.75, -2.71, 9.0], [-6.49, -0.06, 9.81], [-3.43, 2.69, 9.81], [-7.81, -1.31, 10.5], [-5.56, -3.94, 10.85], [-6.64, -2.13, 11.69], [-8.99, -0.5, 11.69], [-3.59, 2.11, 12.59], [-1.22, 0.52, 12.59], [-5.26, -1.31, 13.42], [-2.4, 1.31, 13.81], [-3.74, 0.04, 14.53], [-6.78, -2.67, 14.53], [-6.48, -0.04, 15.2], [-3.43, 2.67, 15.2], [-7.81, -1.31, 15.92], [-5.56, -3.94, 16.31], [-6.63, -2.11, 17.14], [-8.99, -0.52, 17.14], [-3.59, 2.11, 18.02], [-1.22, 0.52, 18.02], [-5.26, -1.31, 18.85], [-2.4, 1.31, 19.24], [-3.74, 0.04, 19.96], [-6.78, -2.67, 19.96], [-6.48, -0.04, 20.63], [-3.43, 2.67, 20.63], [-7.81, -1.31, 21.35], [-5.56, -3.94, 21.74], [-6.63, -2.11, 22.57], [-8.99, -0.52, 22.57], [-3.58, 2.13, 23.47], [-1.24, 0.5, 23.47], [-5.25, -1.32, 24.3], [-2.41, 1.31, 24.66], [-3.72, 0.04, 25.35], [-6.79, -2.67, 25.34], [-6.44, -0.06, 26.15], [-3.47, 2.69, 26.15], [-7.82, -1.31, 26.87], [-5.55, -3.96, 27.05], [-6.81, -2.4, 27.98], [-8.79, -0.24, 28.0], [-3.98, -2.85, 7.14], [-6.53, 0.23, 7.14], [-4.66, 3.95, 8.1], [-7.51, 1.32, 8.26], [-8.88, 0.08, 9.0], [-6.15, 2.55, 9.0], [-1.38, -0.06, 9.81], [-4.03, -2.57, 9.81], [-2.71, -1.31, 10.5], [-4.96, 1.32, 10.85], [-6.04, 3.13, 11.69], [-3.88, -0.5, 11.69], [-4.19, -3.15, 12.59], [-6.33, 0.52, 12.59], [-4.66, 3.94, 13.42], [-7.51, 1.31, 13.81], [-8.84, 0.04, 14.53], [-6.18, 2.59, 14.53], [-1.37, -0.04, 15.2], [-4.04, -2.59, 15.2], [-2.7, -1.31, 15.92], [-4.96, 1.31, 16.31], [-6.03, 3.15, 17.14], [-3.89, -0.52, 17.14], [-4.19, -3.15, 18.02], [-6.33, 0.52, 18.02], [-4.66, 3.94, 18.85], [-7.51, 1.31, 19.24], [-8.84, 0.04, 19.96], [-6.18, 2.59, 19.96], [-1.37, -0.04, 20.63], [-4.04, -2.59, 20.63], [-2.7, -1.31, 21.35], [-4.96, 1.31, 21.74], [-6.03, 3.15, 22.57], [-3.89, -0.52, 22.57], [-4.17, -3.13, 23.48], [-6.33, 0.5, 23.47], [-4.66, 3.94, 24.3], [-7.5, 1.31, 24.67], [-8.82, 0.03, 25.35], [-6.18, 2.58, 25.35], [-1.32, -0.07, 26.14], [-4.06, -2.58, 26.15], [-2.69, -1.33, 26.87], [-4.95, 1.32, 27.14], [-6.24, 2.87, 28.02], [-3.65, -0.25, 28.0], [-8.69, -0.45, 43.3], [-4.03, 3.08, 41.76], [-2.35, 1.35, 40.95], [-4.85, 3.93, 39.46], [-6.06, -0.42, 38.75], [-6.94, -2.34, 37.26], [-7.71, 1.34, 36.16], [-8.76, -0.39, 34.57], [-7.02, -2.03, 33.81], [-9.62, 0.37, 32.32], [-4.92, 1.24, 31.69], [-5.84, -0.56, 30.18], [-5.84, 2.18, 43.3], [-6.88, 0.45, 41.76], [-5.2, -1.28, 40.95], [-7.7, 1.3, 39.46], [-3.2, 2.21, 38.75], [-4.08, 0.29, 37.26], [-4.86, 3.97, 36.16], [-5.84, 2.17, 34.63], [-4.08, 0.5, 33.95], [-6.68, 2.9, 32.37], [-7.87, -1.28, 31.56], [-3.03, 2.01, 30.19]], "largest_force_eV_per_A": 0.05}, "notes_on_the_results": {"warnings": ["The joined cell has rearranged, moving an atom of Te in SiTe₂ by 2.2 Å, and another search could end elsewhere.", "Alone, the slab of SiTe₂ has rearranged, moving an atom of Te by 2.3 Å, much as in the joined cell. Its bare levels are that slab's, and the work is measured against it.", "In the joined cell, through much of the slab of SiTe₂, some distances between neighbours have changed by about 0.6 Å beyond any strain, so it may no longer have the structure that is named."]}, "run_times": ["structure search with the learned potential PET-MAD and D3 (120 atoms): 179 s on 16 vCPUs (Intel Xeon).", "r²SCAN+rVV10 potentials and edges of a bulk crystal in our DFT code (12 atoms): 4 s on 16 vCPUs (AMD EPYC).", "HSE06 band edges of a bulk crystal in our DFT code (12 atoms): 12 s on 16 vCPUs (AMD EPYC).", "r²SCAN+rVV10 relaxation of a slab in our DFT code, 3 runs (24 to 120 atoms): 44 to 217 s each on 16 vCPUs (AMD EPYC, Intel Xeon).", "r²SCAN+rVV10 single point of a slab in our DFT code, 3 runs (24 to 120 atoms): 19 to 233 s each on 16 vCPUs (AMD EPYC)."]}